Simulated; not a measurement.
{"formula": "Ba5NbN5", "space_group": "Pbcm", "property": "orbital make-up of the electronic states", "method": {"name": "r²SCAN, with Löwdin's projections of the states", "program": "our DFT code", "known_error": "In our tests on 61 crystals, our DFT code and VASP agreed within 0.05 eV on a centre and 1 point on a share nine times in ten, but another choice of orbitals often changes a share by 10 to 60% of itself, and typically moves a centre by 0.1 eV, or by 0.3 for an early metal's d and 0.7 for a metal's p."}, "notes": ["Our DFT code projects the states on free atoms' orbitals, made orthogonal by Löwdin's method, and our own script averages over energy, so counts and shares are approximate.", "A shell's centre is the mean energy of the middle 80% of its filled states, over all its element's atoms, and its marks are the means around their 10% and 90% points. Its count includes its share of the bonds, so a formally empty shell has one too.", "What a shell has below the lowest energy that is counted, as in the 2s bands of N, O and F, is left out, so its count can be short.", "Energies are from the valence-band top, and states are counted down to −12 eV, or −17 for Ba 5p. A shell may have gaps between its marks, so its centre is a mean and needn't be a level. Weight in a distant band can pull a mark far out, and the centre too.", "The shares of the highest filled and the lowest empty state are means over any states that are degenerate with them. Those within 0.3 eV can differ, since a flatter band nearby can outweigh that state.", "The empty d shell of Ba is projected on for the shares, and not for the counts.", "The d shell of Ba is wide enough to take in part of the neighbours' states, so its weight in the filled states can be too high.", "These states are calculated without spin–orbit coupling, which would split Ba 5p.", "The remaining notes are on the crystal's structure and ground state.", "The gap in r²SCAN is typically 20 to 30% too narrow, by our tests."], "caution": "Some of these results are doubtful; see the notes after them.", "structure": {"cell": {"a": 6.752, "b": 18.856, "c": 7.676}, "sites": [["Ba", "4c", 0.0381, 0.25, 0], ["Ba", "4d", 0.1914, 0.0793, 0.25], ["Ba", "4d", 0.4943, 0.2342, 0.25], ["Ba", "8e", 0.278, 0.5728, 0.0077], ["Nb", "4d", 0.2846, 0.409, 0.25], ["N", "4d", 0.0216, 0.4553, 0.25], ["N", "4d", 0.1563, 0.6825, 0.25], ["N", "4d", 0.4808, 0.485, 0.25], ["N", "8e", 0.3467, 0.1491, 0.5421]], "relaxed_in": "r²SCAN", "starting_structure": "a guess, made by putting other elements into another crystal's structure, and relaxing or resizing it with learned potentials"}, "values": {"filled_shells": {"Ba 5p": {"electrons_per_atom": 5.9, "centre_eV": -12.6, "lower_mark_eV": -14.0, "upper_mark_eV": -11.4}, "Nb 4d": {"electrons_per_atom": 3.4, "centre_eV": -2.59, "lower_mark_eV": -6.6, "upper_mark_eV": -2.2}, "N 2p": {"electrons_per_atom": 4.5, "centre_eV": -1.44, "lower_mark_eV": -2.6, "upper_mark_eV": -0.4}}, "shares_within_0.3_eV_of_the_valence_band_top_percent": {"N 2p": 75, "Ba 5d": 16, "Nb 4d": 1, "the rest": 8}, "shares_within_0.3_eV_of_the_conduction_band_bottom_percent": {"Ba 5d": 44, "N 2p": 11, "Nb 4d": 1, "the rest": 44}, "shares_of_the_highest_filled_state_percent": {"N 2p": 75, "Ba 5d": 15, "Nb 4d": 1, "the rest": 9}, "shares_of_the_lowest_empty_state_percent": {"Ba 5d": 35, "N 2p": 7, "Nb 4d": 1, "the rest": 57}}, "ground_state": {"method": "r²SCAN", "program": "our DFT code", "energy_above_hull_meV_per_atom": 2, "magnetic_order": "none"}, "notes_on_the_results": {"notes": ["The highest energy at which Ba 5p holds most of the states is −11.20 eV, and the next band begins 0.55 eV above that.", "The rest of the states lies in shells that aren't named, such as most elements' outer s, or in no orbital, as between the atoms. At the conduction-band bottom it is so large that the named shells are a poor description. Most metals' empty p shells aren't projected on, so their neighbours' counts and shares take in part of that weight."]}, "run_times": {"this_property": ["Our DFT code, r²SCAN single point with density of states, 2 runs (44 atoms, 48 k-points, 192-point k-mesh for the density of states): 2.7 to 2.8 min each on 16 vCPUs (AMD EPYC).", "Of these, the runs added for the analysis of the shells (methods run: r²SCAN) used 43 vCPU-minutes.", "Of these, the runs added for the analysis of the band edges (methods run: r²SCAN) used 45 vCPU-minutes.", "A calculation may also rest on runs that weren't added for it."]}}